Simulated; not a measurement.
{"formula": "Cs6PoO6", "space_group": "R-3", "property": "Bader charges", "method": {"name": "r²SCAN, with Bader's analysis of the density", "program": "our DFT code", "known_error": "In our tests on over 100 crystals, our DFT code's and VASP's mean charges of an element differed by 0.01 e in the median, and by about 0.3 e at most, in perchlorates, where our DFT code's match a calculation with all the electrons."}, "notes": ["A Bader charge is not an oxidation state: in a salt it's usually smaller, and in an alloy it also counts how the atoms share the space.", "Our own script averages the atoms' charges, and gives any maximum of the density on a bond between two like atoms of a non-metal or metalloid to those atoms.", "The values leave out spin–orbit coupling.", "The remaining notes are on the crystal's structure and ground state.", "Nearly all the compounds of Po from which the hull is built are copies of like elements' compounds, so a missing competing phase is likelier than usual."], "caution": "The crystal's structure or ground state is in some doubt; see the notes after the results.", "values": {"mean_charges_e": {"Cs": 0.8, "Po": 2.87, "O": -1.28}, "mean_basin_volumes_Å3": {"Cs": 35.2, "Po": 12.6, "O": 16.5}}, "structure": {"cell": {"a": 10.699, "c": 9.771}, "sites": [["Cs", "18f", 0.0465, 0.2455, 0.6699], ["Po", "3a", 0, 0, 0], ["O", "18f", 0.0281, 0.1721, 0.1236]], "relaxed_in": "r²SCAN", "starting_structure": "a guess, made by putting other elements into another crystal's structure, with its cell estimated from like compounds, by learned potentials and a fit to DFT's volumes"}, "ground_state": {"method": "r²SCAN", "program": "our DFT code", "energy_above_hull_meV_per_atom": 0, "magnetic_order": "none"}, "notes_on_the_results": {"notes": ["The remaining notes are on the crystal's structure and ground state.", "Spin–orbit coupling narrows the gap in r²SCAN little, if at all. In our tests on such compounds of Pb, Bi or Po, that gap was typically 20 to 30% narrower than HSE06's, which may itself be too wide."]}, "run_times": {"this_property": ["Our DFT code, r²SCAN single point with Bader charges (13 atoms, 144 k-points): 33 s on 4 vCPUs (Intel Xeon)."]}}